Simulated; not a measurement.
{"material": "P-3m1 TiTe₂(0001) on R-3m KLaS₂(0001)", "family": "metals on semiconductors and insulators", "design": {"substrate": "KLaS2", "film": "TiTe2", "fit": 1}, "method": "One abrupt interface between two stoichiometric slabs in vacuum, at 0 K, with the film strained to the substrate. Indices are on the axes of each space group's standard setting. Each crystal was relaxed beforehand in r²SCAN+rVV10 in VASP. The learned potential PET-MAD ranked its faces and endings, and with D3 chose the arrangement, and but for magnetic metals and some other magnets set the film's thinning and inner displacements and each slab's far face, which DFT holds as they are. r²SCAN+rVV10 in our DFT code (PAW, 480 eV, dipole correction) relaxed up to 6 Å on each side of the interface, and the same atoms of each slab alone, for up to three pairs of endings. The values are those of the pair with the highest work of separation less the cost of its two cuts, which is the potential's less what the bare slabs gain in DFT. Band edges are those of the unstrained bulk crystals in HSE06, plus any spin–orbit shift from r²SCAN in VASP, lined up by the atoms' potentials in each slab's middle, and followed to the interface along any field there.", "check_against_measurements": {"summary": "The barriers were compared with published measurements on 249 pairs, whatever face was measured and with a pair's two barriers related by its measured gap, and were 0.45 eV off for electrons and 0.53 for holes (root mean square), with the largest misses on wide gaps. Their differences between two substrates under one metal beat predicting none, though for electrons only narrowly without the gaps of over 5 eV, but those between two metals on one substrate didn't: they were 0.44 eV off against 0.38, though 70% of those measured at 0.2 eV or more had the right sign. The works were compared with those of 62 pairs, mostly from liquid drops on ceramics or glass and then raised by 28% (the median by which the solid metals' calculated surface energies exceed their liquids' measured surface tensions), and were 0.76 J/m² too high on average, most of all on nitrides, SiC and diamond, and their differences were worse than predicting none (1.04 against 0.54 J/m²). The dipole is unchecked. Where two metals' barriers were calculated to differ by 0.65 eV or more, the measured difference was typically a third of that, so a ranking of metals is the calculation's, and may not hold in real contacts. The 25 electron barriers that were calculated at 0.6 eV or less, with 1.5 eV or more for holes, were 0.5 eV too low on average. About a fifth of the library was added after this comparison: most of its magnets, ordered alloys and semimetals, every crystal of over 24 atoms, and those with Pr, Nd or a noble gas. Eleven electron barriers with those metals, seven of them Cr's, were then 0.77 eV off, or 0.43 without Cr on BN, which was 2.2 eV too low. Three more were stopped unfinished.", "properties": {"electron barrier": {"bar": "missed, with an error in a change of substrate of 0.63 eV, against a bar of 0.40 and 1.31 for predicting no change", "least_change_taken_as_resolved": "0.65 eV"}, "hole barrier": {"bar": "missed, with an error in a change of substrate of 0.80 eV, against a bar of 0.40 and 1.71 for predicting no change", "least_change_taken_as_resolved": "0.8 eV"}}, "failed": {"a barrier's change between two metals on one substrate": "an error of 0.44 eV, against a bar of 0.40 and 0.38 for predicting no change", "work of separation": "an error in a change of 1.04 J/m², against a bar of 0.45 and 0.54 for predicting no change"}}, "known_limit": "Against measurements of liquid metals on crystals with a gap, this method's works of separation did worse than predicting no change. They are those of ideal, clean faces, and can be many times the measured ones, above all on diamond, SiC and nitrides. Our DFT code often warns that a k-mesh, which is shifted off Γ, lacks the crystal's symmetry. For 107 bulk crystals with that warning, the HSE06 gaps were within 0.1 eV of VASP's. Its effect on the slabs is untested.", "warnings": ["Nothing tests how far the two crystals would react in time, or whether this interface could be grown. Other faces, endings or oxygen contents can give very different values."], "caution": "Some of these results are doubtful; see the notes after them.", "substrate": {"formula": "KLaS2", "space_group": "R-3m", "lattice_lengths_A": [4.272, 4.272, 21.785], "face": "(0001)", "cells_in_the_ending": 2, "outer_planes_before_relaxing": "K, S₂ at 2.1 Å", "on_the_relaxed_bare_face": "each element's outermost atom lies at a depth of 0.0 Å for K, 1.7 Å for S and 3.2 Å for La", "hse06_gap_eV": 3.45, "r2scan_rvv10_gap_without_spin_orbit_coupling_eV": 2.95, "spin_orbit_coupling_included": true, "bare_ionisation_energy_eV": 3.09, "bare_electron_affinity_eV": -0.36}, "film": {"formula": "TiTe2", "space_group": "P-3m1", "lattice_lengths_A": [3.782, 3.782, 6.66], "face": "(0001)", "cells_in_the_ending": 1, "outer_planes_before_relaxing": "Te, Ti at 1.7 Å", "on_the_relaxed_bare_face": "each element's outermost atom lies at a depth of 0.0 Å for Te and 1.7 Å for Ti", "note": "The lattice lengths are the unstrained crystal's, and the bare levels the strained film's.", "bare_work_function_eV": 4.9}, "fit": "8 cells of TiTe₂(0001) on 6 of KLaS₂(0001), with [11-20] along [1-100], in 94.8 Å² and 120 atoms; the film is strained by −2.2% and −2.2% in the plane and +2.6% along its normal", "values": {"electron_barrier_eV": 3.1, "hole_barrier_eV": 0.35, "work_of_separation_J_per_m2": 0.24, "shortest_distance_across_A": 3.33, "interface_dipole_eV": 2.16}, "standard_errors": {}, "definitions": {"electron_barrier_eV": "The substrate's conduction edge less the Fermi level.", "hole_barrier_eV": "The Fermi level less the substrate's valence edge.", "work_of_separation_J_per_m2": "The energy to part the interface into two relaxed slabs, with the film still strained.", "shortest_distance_across_A": "The shortest distance between an atom of the substrate and one of the film.", "interface_dipole_eV": "How far joining raises the film's levels against the substrate's, from where a common vacuum level puts them."}, "search": ["the learned potential PET-MAD, with D3's dispersion, relaxed 32 placings, and has a work of separation of 0.46 J/m² for this one", "KLaS₂(0001) is made neutral by a partly filled outer plane, and ends, before relaxing and in 2 cells of its face, in K, S₂ at 2.1 Å", "TiTe₂ ends, before relaxing and in one cell of its face, in Te, Ti at 1.7 Å"], "other_endings": [], "bonding": "shortest distance across 3.33 Å (Te–K, the film's atom first); contacts within 1.17 times their covalent radii and 0.7 Å of both atoms' shortest: Te–K 6.3 per nm² at 3.33–3.92 Å", "structure": {"cell_A": [[-6.408, -3.7, 0.0], [6.408, -11.099, 0.0], [0.0, 0.0, 48.0]], "symbols": "K S S La La S S K K S S La La S S K K S S La La S S K K S S La La S S K K S S La La S S K K S S La La S S K K S S La La S S K K S S La La S S K K S S La La S S K Te Ti Te Te Ti Te Te Ti Te Te Ti Te Te Ti Te Te Ti Te Te Ti Te Te Ti Te Te Ti Te Te Ti Te Te Ti Te Te Ti Te Te Ti Te Te Ti Te Te Ti Te Te Ti Te", "substrate_atoms": 72, "positions_from_the_learned_potential_A": [[-0.03, -7.42, 6.79], [-2.11, -8.62, 8.6], [-0.04, -4.95, 8.53], [2.15, -6.16, 10.05], [-2.16, -6.18, 10.15], [0.03, -7.38, 11.65], [2.11, -3.72, 11.64], [0.0, -4.93, 13.7], [-2.14, -8.63, 13.7], [-2.14, -6.17, 15.79], [2.14, -6.17, 15.79], [2.14, -3.7, 17.33], [0.0, -7.4, 17.33], [0.0, -4.93, 18.87], [-2.14, -8.63, 18.87], [2.14, -6.17, 20.96], [-2.14, -6.17, 20.96], [-0.02, -7.42, 22.95], [-4.24, -7.39, 22.97], [-2.14, -8.65, 24.6], [0.02, -4.93, 24.49], [2.11, -6.18, 25.96], [-2.09, -6.16, 26.05], [0.14, -7.36, 27.99], [-2.17, -3.72, 6.79], [-4.25, -4.92, 8.6], [4.23, -12.35, 8.53], [0.02, -2.46, 10.05], [2.11, -13.58, 10.15], [-2.11, -3.68, 11.65], [6.38, -11.11, 11.64], [-2.14, -1.23, 13.7], [-4.27, -4.93, 13.7], [-4.27, -2.47, 15.79], [0.0, -2.47, 15.79], [0.0, -0.0, 17.33], [-2.14, -3.7, 17.33], [-2.14, -1.23, 18.87], [-4.27, -4.93, 18.87], [0.0, -2.47, 20.96], [-4.27, -2.47, 20.96], [-2.16, -3.72, 22.95], [-6.38, -3.69, 22.97], [-4.3, -4.95, 24.59], [-2.12, -1.23, 24.48], [-0.04, -2.49, 25.98], [2.16, -13.53, 26.03], [-2.19, -3.71, 27.86], [2.1, -11.12, 6.79], [0.02, -12.32, 8.6], [2.1, -8.65, 8.53], [4.29, -9.86, 10.05], [-0.02, -9.88, 10.15], [2.16, -11.08, 11.65], [4.24, -7.42, 11.64], [2.14, -8.63, 13.7], [0.0, -12.33, 13.7], [0.0, -9.87, 15.79], [4.27, -9.87, 15.79], [4.27, -7.4, 17.33], [2.14, -11.1, 17.33], [2.14, -8.63, 18.87], [0.0, -12.33, 18.87], [4.27, -9.87, 20.96], [0.0, -9.87, 20.96], [2.11, -11.11, 22.94], [-2.11, -11.08, 22.97], [-0.02, -12.34, 24.6], [2.15, -8.63, 24.49], [4.24, -9.89, 25.96], [0.05, -9.84, 26.07], [2.22, -11.06, 27.99], [-2.64, -1.77, 41.21], [-0.51, -1.77, 39.46], [4.83, -11.01, 37.72], [-2.65, -1.75, 34.49], [-0.49, -1.74, 32.77], [4.84, -11.02, 30.97], [3.76, -9.16, 41.21], [-0.51, -12.87, 39.46], [-1.58, -11.01, 37.72], [3.76, -9.16, 34.47], [-0.52, -12.86, 32.72], [-1.58, -11.01, 30.97], [-5.85, -3.62, 41.21], [-3.71, -3.62, 39.46], [1.63, -12.86, 37.72], [-5.86, -3.58, 34.5], [-3.72, -3.64, 32.78], [1.63, -12.9, 31.0], [0.56, -11.01, 41.21], [2.7, -11.02, 39.46], [1.63, -9.16, 37.72], [0.56, -11.02, 34.47], [2.71, -11.03, 32.73], [1.62, -9.16, 30.99], [0.56, -7.32, 41.21], [2.7, -7.32, 39.46], [1.63, -5.47, 37.72], [0.57, -7.34, 34.49], [2.71, -7.31, 32.73], [1.62, -5.45, 31.0], [0.56, -3.62, 41.21], [-3.71, -7.32, 39.46], [-4.78, -5.47, 37.72], [0.56, -3.61, 34.51], [-3.73, -7.32, 32.76], [-4.78, -5.46, 30.99], [-2.64, -9.16, 41.21], [-0.51, -9.17, 39.46], [-1.58, -7.32, 37.72], [-2.65, -9.16, 34.48], [-0.51, -9.18, 32.74], [-1.61, -7.3, 31.02], [-2.64, -5.47, 41.21], [-0.51, -5.47, 39.46], [-1.58, -3.62, 37.72], [-2.64, -5.47, 34.51], [-0.48, -5.5, 32.8], [-1.55, -3.62, 31.1]], "relaxed_positions_A": [[-0.03, -7.42, 6.79], [-2.11, -8.62, 8.6], [-0.04, -4.95, 8.53], [2.15, -6.16, 10.05], [-2.16, -6.18, 10.15], [0.03, -7.38, 11.65], [2.11, -3.72, 11.64], [0.0, -4.93, 13.7], [-2.14, -8.63, 13.7], [-2.14, -6.17, 15.79], [2.14, -6.17, 15.79], [2.14, -3.7, 17.33], [0.0, -7.4, 17.33], [0.0, -4.93, 18.87], [-2.14, -8.63, 18.87], [2.14, -6.17, 20.96], [-2.14, -6.17, 20.96], [-0.02, -7.42, 23.0], [-4.24, -7.38, 23.03], [-2.14, -8.65, 24.63], [0.02, -4.93, 24.52], [2.11, -6.19, 26.02], [-2.08, -6.16, 26.1], [0.11, -7.37, 27.98], [-2.17, -3.72, 6.79], [-4.25, -4.92, 8.6], [4.23, -12.35, 8.53], [0.02, -2.46, 10.05], [2.11, -13.58, 10.15], [-2.11, -3.68, 11.65], [6.38, -11.11, 11.64], [-2.14, -1.23, 13.7], [-4.27, -4.93, 13.7], [-4.27, -2.47, 15.79], [0.0, -2.47, 15.79], [0.0, 0.0, 17.33], [-2.14, -3.7, 17.33], [-2.14, -1.23, 18.87], [-4.27, -4.93, 18.87], [0.0, -2.47, 20.96], [-4.27, -2.47, 20.96], [-2.16, -3.72, 23.01], [-6.38, -3.68, 23.03], [-4.29, -4.95, 24.62], [-2.12, -1.22, 24.51], [-0.04, -2.49, 26.03], [2.16, -13.53, 26.09], [-2.18, -3.7, 27.87], [2.1, -11.12, 6.79], [0.02, -12.32, 8.6], [2.1, -8.65, 8.53], [4.29, -9.86, 10.05], [-0.02, -9.88, 10.15], [2.16, -11.08, 11.65], [4.24, -7.42, 11.64], [2.14, -8.63, 13.7], [0.0, -12.33, 13.7], [0.0, -9.87, 15.79], [4.27, -9.87, 15.79], [4.27, -7.4, 17.33], [2.14, -11.1, 17.33], [2.14, -8.63, 18.87], [0.0, -12.33, 18.87], [4.27, -9.87, 20.96], [0.0, -9.87, 20.96], [2.11, -11.11, 23.0], [-2.11, -11.08, 23.03], [-0.02, -12.33, 24.63], [2.15, -8.63, 24.52], [4.24, -9.89, 26.03], [0.06, -9.84, 26.12], [2.21, -11.07, 27.98], [-2.64, -1.78, 41.29], [-0.5, -1.79, 39.54], [4.84, -11.03, 37.8], [-2.65, -1.76, 34.52], [-0.49, -1.74, 32.82], [4.83, -11.02, 31.02], [3.77, -9.18, 41.29], [-0.5, -12.89, 39.54], [-1.57, -11.03, 37.8], [3.76, -9.17, 34.49], [-0.53, -12.85, 32.76], [-1.59, -11.0, 31.0], [-5.84, -3.63, 41.29], [-3.7, -3.64, 39.54], [1.64, -12.88, 37.8], [-5.86, -3.59, 34.53], [-3.73, -3.62, 32.82], [1.63, -12.89, 31.04], [0.57, -11.03, 41.29], [2.7, -11.04, 39.54], [1.64, -9.18, 37.8], [0.56, -11.02, 34.49], [2.71, -11.02, 32.77], [1.62, -9.15, 31.03], [0.57, -7.33, 41.29], [2.7, -7.34, 39.54], [1.64, -5.48, 37.8], [0.58, -7.35, 34.51], [2.7, -7.3, 32.77], [1.61, -5.44, 31.04], [0.57, -3.63, 41.29], [-3.7, -7.34, 39.54], [-4.77, -5.48, 37.8], [0.56, -3.61, 34.54], [-3.72, -7.31, 32.81], [-4.79, -5.45, 31.05], [-2.64, -9.18, 41.29], [-0.5, -9.19, 39.54], [-1.57, -7.33, 37.8], [-2.64, -9.17, 34.51], [-0.52, -9.18, 32.77], [-1.61, -7.29, 31.07], [-2.64, -5.48, 41.29], [-0.5, -5.49, 39.54], [-1.57, -3.63, 37.8], [-2.64, -5.48, 34.54], [-0.5, -5.48, 32.84], [-1.56, -3.61, 31.13]], "largest_force_eV_per_A": 0.025}, "notes_on_the_results": {"warnings": ["KLaS₂'s bare levels, and so the dipole, are those of its partly filled plane, and may be far from a real surface's. So may the line-up, where the crystals hardly bond."]}, "run_times": ["structure search with the learned potential PET-MAD and D3 (120 atoms): 107 s on 16 vCPUs (AMD EPYC).", "r²SCAN+rVV10 potentials and edges of a bulk crystal in our DFT code (4 atoms): 7 s on 16 vCPUs (AMD EPYC).", "HSE06 band edges of a bulk crystal in our DFT code (4 atoms): 8 s on 16 vCPUs (AMD EPYC).", "r²SCAN+rVV10 relaxation of a slab in our DFT code, 3 runs (48 to 120 atoms): 51 to 718 s each on 16 vCPUs (AMD EPYC, Intel Xeon).", "r²SCAN+rVV10 single point of a slab in our DFT code, 3 runs (48 to 120 atoms): 45 to 1,506 s each on 16 vCPUs (AMD EPYC, Intel Xeon)."]}